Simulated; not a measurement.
{"property": "the binding of an adsorbed atom to a step, and its effect on the step's energy", "crystal": "fcc Al", "terrace": "(111)", "step": "the B step (close-packed, with a triangular microfacet)", "guest": "Cl", "series": ["Adsorbed atoms at the B step (close-packed, with a triangular microfacet) on Al(111), by the guest", "Cl adsorbed at steps, by the surface and its step"], "method": "Plane-wave PAW DFT in VASP 6.6.1, in r²SCAN+rVV10, PBEsol and RPBE, with the datasets Al and Cl (made for PBE), a cutoff of 400 eV and 0.3 eV of first-order Methfessel–Paxton smearing, from which the energies are extrapolated to none. In rVV10, b is 11.95. PBEsol relaxed the atoms, keeping their symmetry, until no force passed 0.018 eV/Å, with rough real-space projectors and 8 k-points in the whole zone. Each method's energy is a single point on that structure, stretched to the method's own bulk lattice, on 48 k-points in PBEsol and as dense a mesh in the others. The runs have no spin. There is no spin–orbit, zero-point or thermal term. No reconstruction was tried, though some real faces and edges have one. The slab is a (332) vicinal face of 81 atoms, about 5 layers thick with its lowest 39 atoms held, whose terraces are 13.1 Å wide. It has one guest in each 8.5 Å along the steps. The k-mesh is about 1.7 times as dense each way as our usual one. All sites share that cell and k-mesh, and the single points have a dipole correction. RPBE's lattice gives it another mesh, of 42 points, so part of its difference from PBEsol may come from that.", "definitions": "The guest was relaxed from 4 hollow, bridge and top sites in the terrace's middle, and from 7 at the step: the hollows beside its edge or its foot, which is the lower terrace's first bare row, and the edge's bridges and tops. Of those starts, 1 was stopped after at most 15 steps, while still moving and over 0.5 eV above the lowest at the same place. Starts that ended alike are listed once, and one that slid to a repeat of a terrace's site nearer to a step is left out, though it can lie lower. Up to three sites at each place, within 0.15 eV of its lowest, then had each method's single point. No vibrations were calculated, so some sites may be saddles. Sites under the surface, at kinks or in place of a host's atom weren't tried, and may lie lower. The binding is the lowest energy in the terrace's middle less the lowest at the step, so a positive one means that the guest gathers at steps. The ratio of occupancies is the Boltzmann factor of that alone, for dilute guests in equilibrium. The change in the step's energy is for moving one guest from the terraces to each 8.5 Å of step. Distances are PBEsol's, with the edge and the terrace's plane taken at the unrelaxed sites, and neighbours' coordinates are along the step, across it towards the lower terrace, and up from the terrace. A change in the work function is from the clean slab's, is converged only to about 0.04 eV, and is left out where a run's density hadn't settled enough for that.", "known_errors": "This method missed our check against 30 observations of whether a guest gathers at steps, which asked it to beat always guessing steps. The sign of r²SCAN+rVV10's binding was right in 27 of the 29 that it was run on, and PBEsol's and RPBE's in 28 of 30, exactly as many as by that guess. Every wrong sign was that of a binding within about 0.06 eV of zero, and r²SCAN+rVV10's for Fe in Pt compared unlike magnetic states. The test is weak: only two of the observed guests stay on terraces, several were seen as rows and not as single atoms, and it doesn't test the binding's size. Those counts are for our usual k-mesh. On a denser one, r²SCAN+rVV10's binding of S on Cu(100) goes from just under zero to 0.02 eV, which makes that sign wrong too. The cell's size is the largest numerical error that we found. In PBEsol tests of guests on Cu, Mo and Ru, terraces about 1.5 times as wide moved the binding by 0.01 to 0.12 eV, which is 5 to 40% of those over 0.1 eV. From five to seven layers, that of Cu in Mo ranged from 0.30 to 0.35 eV. From five to eight, that of In in Cu fell from 0.13 to 0.09 eV, though on a denser k-mesh only from 0.11 to 0.10. Denser meshes moved four guests' bindings by at most 0.02 eV (17%), but that of S on a thinner slab of Cu(100) from 0.03 to 0.06 eV. For 40 guests on Cu and Ag that we chose for their sensitivity to the mesh, one 1.4 times as dense each way as our usual one moved the bindings by a median of 0.03 eV and by at most 0.05 eV, and those over 0.1 eV by 4 to 30%. On Al, a mesh 1.7 times as dense each way as our usual one moved them by up to 0.05 eV, which took that of Ag from 0.25 to 0.20 eV (20%). Relaxing in each method moved those of In and O on Cu, which have no spin, by under 0.01 eV (5%). In r²SCAN+rVV10 it lowered that of Mo in Cu, whose moment differs between methods, by 0.03 eV (19%). Randomly moved starts found no lower site in four cases.", "binding_to_the_step_eV": {"r²SCAN+rVV10": 0.38, "PBEsol": 0.35, "RPBE": 0.35}, "agreement": "The methods agree on its sign, and their range is 9% of their mean.", "lowest_at_the_step": {"r²SCAN+rVV10": "site 3", "PBEsol": "site 3, or site 4, within 0.05 eV", "RPBE": "site 3"}, "check_of_the_k_mesh": "On the relaxations' mesh, which is about 2.6 times as coarse each way, PBEsol's binding changes by -2 meV (1%), and its energies relative to the terrace by up to 41 meV.", "log10_of_the_ratio_of_the_best_step_site's_occupancy_to_the_best_terrace_site's": {"25 °C": {"r²SCAN+rVV10": 6.5, "PBEsol": 6.0, "RPBE": 5.9}, "200 °C": {"r²SCAN+rVV10": 4.1, "PBEsol": 3.8, "RPBE": 3.7}, "400 °C": {"r²SCAN+rVV10": 2.9, "PBEsol": 2.7, "RPBE": 2.6}}, "change_in_the_step's_energy_at_this_coverage_meV_per_ang": {"r²SCAN+rVV10": -46, "PBEsol": -42, "RPBE": -41}, "clean_step_energy_from_thicker_slabs_meV_per_ang": {"r²SCAN+rVV10": 96, "PBEsol": 90, "RPBE": 73}, "sites": [{"site": 1, "place": "on the terrace", "nearest_atoms": "1 Al of the terrace at 2.18 Å", "above_the_terrace's_plane_ang": 2.69, "energy_relative_to_the_lowest_on_the_terrace_eV": {"r²SCAN+rVV10": 0.0, "PBEsol": 0.0, "RPBE": 0.0}, "neighbours_from_the_guest_ang": ["Al 0.00 -0.05 -2.18"]}, {"site": 2, "place": "on the terrace", "nearest_atoms": "2 Al of the terrace at 2.47 Å", "above_the_terrace's_plane_ang": 2.16, "energy_relative_to_the_lowest_on_the_terrace_eV": {"r²SCAN+rVV10": 0.16, "PBEsol": 0.09, "RPBE": 0.23}}, {"site": 3, "place": "at the step", "nearest_atoms": "1 Al of the edge at 2.15 Å", "beyond_the_edge_ang": 1.07, "above_the_edge_ang": 1.83, "energy_relative_to_the_lowest_on_the_terrace_eV": {"r²SCAN+rVV10": -0.38, "PBEsol": -0.35, "RPBE": -0.35}, "change_in_the_work_function_eV": {"PBEsol": 0.44}, "neighbours_from_the_guest_ang": ["Al 0.00 -1.21 -1.79"]}, {"site": 4, "place": "at the step", "nearest_atoms": "2 Al of the edge at 2.41 Å", "beyond_the_edge_ang": 0.89, "above_the_edge_ang": 1.52, "energy_relative_to_the_lowest_on_the_terrace_eV": {"r²SCAN+rVV10": -0.3, "PBEsol": -0.31, "RPBE": -0.2}, "change_in_the_work_function_eV": {"PBEsol": 0.1}}, {"site": 5, "place": "at the step", "nearest_atoms": "1 Al of the terrace at 2.42 Å and 1 Al of the edge at 2.46 Å", "beyond_the_edge_ang": 2.51, "above_the_edge_ang": 0.44, "energy_above_this_place's_lowest_in_the_relaxations_eV": {"PBEsol": 0.2}}], "clean_slab_in_PBEsol": {"work_function_eV": 4.13, "atom_of_the_terrace": {"neighbours_within_3.4_ang": 9}, "atom_of_the_foot": {"neighbours_within_3.4_ang": 11}, "atom_of_the_edge": {"neighbours_within_3.4_ang": 7}}, "bulk_lattices_ang": {"r²SCAN+rVV10": {"a": 3.982}, "PBEsol": {"a": 4.017}, "RPBE": {"a": 4.06}}, "run_times": ["r²SCAN+rVV10 fit of a bulk lattice, in VASP (1 atoms): 104 s on 16 vCPUs (AMD EPYC).", "PBEsol fit of a bulk lattice, in VASP (1 atoms): 15 s on 16 vCPUs (AMD EPYC).", "RPBE fit of a bulk lattice, in VASP (1 atoms): 18 s on 16 vCPUs (AMD EPYC).", "PBEsol relaxation of a slab, in VASP (27 atoms): 126 s on 16 vCPUs (AMD EPYC).", "PBEsol relaxation of a slab, in VASP, which ended unfinished, 10 runs (82 atoms): 474 to 789 s each on 32 vCPUs (AMD EPYC, Intel Xeon).", "PBEsol relaxation of a slab, in VASP, 10 runs (82 atoms): 183 to 1,680 s each on 32 vCPUs (AMD EPYC, Intel Xeon).", "PBEsol single point of a slab, in VASP, 6 runs (81 to 82 atoms): 436 to 1,712 s each on 32 vCPUs (AMD EPYC, Intel Xeon).", "r²SCAN+rVV10 single point of a slab, in VASP, 4 runs (82 atoms): 1,271 to 2,180 s each on 32 vCPUs (AMD EPYC, Intel Xeon).", "RPBE single point of a slab, in VASP, 4 runs (82 atoms): 703 to 1,492 s each on 32 vCPUs (AMD EPYC, Intel Xeon)."]}